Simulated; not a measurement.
{"series": "Paramagnetic pairs with Al on a site of Ge in rutile GeO₂, at the charge 0", "what_changes": "its partner (a small v is a vacancy)", "about": "These values are gathered from the members' own records, and the series may have further members that aren't given here. A pair of members is compared in the methods that have both. The methods disagree on it if two put it in opposite orders, each by more than any stated margin, and it's otherwise too close to tell if one is within that margin. Signs are counted likewise. A percentage is null where the mean size is within the margin. Agreement between methods doesn't show that they're right.", "quantities": [{"quantity": "the principal hyperfine coupling of ⁷³Ge, for the shell and along the axis where it's largest in HSE06, in MHz", "methods_and_checks": ["These are calculated by DFT in VASP, in HSE06, a dielectric-dependent PBE0, r²SCAN and PBEsol, all at HSE06's static structure, with no spin–orbit coupling. Even in the hybrids, a small isotropic part can be off by tens of per cent or more for that reason, as each record's tests on radicals show. Each cell has one k-point. For the same spin density a coupling goes as 1/S. Against measured couplings, HSE06's median error in size was 7% for nuclei other than transition-metal guests' own, which passed our check, and 39% for those, which missed it: d³ and d⁵ ions were too small, and the d⁷ and d⁸ ions of Co, Ni and Cu too large."], "members": [{"member": "Al_Ge, S = 1", "HSE06": 4.48, "DD-PBE0": 4.42, "r²SCAN": 4.92, "PBEsol": 5.02}, {"member": "Ga_Ge, S = 1", "HSE06": 4.68, "DD-PBE0": 4.62, "r²SCAN": 5.03, "PBEsol": 5.02}, {"member": "Si_Ge, S = 1/2", "HSE06": 6.53, "DD-PBE0": 6.43, "r²SCAN": 7.48, "PBEsol": 6.67}, {"member": "v_O, S = 1/2", "note": "never the lowest charge", "HSE06": -227.0, "DD-PBE0": -227.0, "r²SCAN": -230.0, "PBEsol": -220.0}], "agreement": {"margin": 1.0, "all methods": {"on_each_member's_sign": {"agree": 4, "disagree": 0}, "on_each_pair's_order": {"agree": 5, "disagree": 0, "too_close_to_tell": 1}}, "DD-PBE0 against HSE06": {"on_each_member's_sign": {"agree": 4, "disagree": 0}, "on_each_pair's_order": {"agree": 5, "disagree": 0, "too_close_to_tell": 1}, "mean_difference": -0.055, "mean_absolute_difference_as_percent_of_the_mean_size": 0.1, "mean_absolute_difference_in_changes_between_members_as_percent_of_their_mean_size": 0.0}, "r²SCAN against HSE06": {"on_each_member's_sign": {"agree": 4, "disagree": 0}, "on_each_pair's_order": {"agree": 5, "disagree": 0, "too_close_to_tell": 1}, "mean_difference": -0.315, "mean_absolute_difference_as_percent_of_the_mean_size": 2.0, "mean_absolute_difference_in_changes_between_members_as_percent_of_their_mean_size": 1.7}, "PBEsol against HSE06": {"on_each_member's_sign": {"agree": 4, "disagree": 0}, "on_each_pair's_order": {"agree": 5, "disagree": 0, "too_close_to_tell": 1}, "mean_difference": 2.0, "mean_absolute_difference_as_percent_of_the_mean_size": 3.3, "mean_absolute_difference_in_changes_between_members_as_percent_of_their_mean_size": 3.0}}}, {"quantity": "the principal hyperfine coupling of ¹⁷O, for the shell and along the axis where it's largest in HSE06, in MHz", "methods_and_checks": ["These are calculated by DFT in VASP, in HSE06, a dielectric-dependent PBE0, r²SCAN and PBEsol, all at HSE06's static structure, with no spin–orbit coupling. Even in the hybrids, a small isotropic part can be off by tens of per cent or more for that reason, as each record's tests on radicals show. Each cell has one k-point. For the same spin density a coupling goes as 1/S. Against measured couplings, HSE06's median error in size was 7% for nuclei other than transition-metal guests' own, which passed our check, and 39% for those, which missed it: d³ and d⁵ ions were too small, and the d⁷ and d⁸ ions of Co, Ni and Cu too large."], "members": [{"member": "Al_Ge, S = 1", "HSE06": -155.0, "DD-PBE0": -155.0, "r²SCAN": -156.0, "PBEsol": -86.4}, {"member": "Ga_Ge, S = 1", "HSE06": -155.0, "DD-PBE0": -156.0, "r²SCAN": -156.0, "PBEsol": -88.2}, {"member": "Si_Ge, S = 1/2", "HSE06": -302.0, "DD-PBE0": -302.0, "r²SCAN": -230.0, "PBEsol": -131.0}, {"member": "v_O, S = 1/2", "note": "never the lowest charge", "HSE06": -197.0, "DD-PBE0": -197.0, "r²SCAN": -194.0, "PBEsol": -179.0}], "agreement": {"margin": 1.0, "all methods": {"on_each_member's_sign": {"agree": 4, "disagree": 0}, "on_each_pair's_order": {"agree": 4, "disagree": 1, "too_close_to_tell": 1}}, "DD-PBE0 against HSE06": {"on_each_member's_sign": {"agree": 4, "disagree": 0}, "on_each_pair's_order": {"agree": 5, "disagree": 0, "too_close_to_tell": 1}, "mean_difference": -0.25, "mean_absolute_difference_as_percent_of_the_mean_size": 0.1, "mean_absolute_difference_in_changes_between_members_as_percent_of_their_mean_size": 0.6}, "r²SCAN against HSE06": {"on_each_member's_sign": {"agree": 4, "disagree": 0}, "on_each_pair's_order": {"agree": 5, "disagree": 0, "too_close_to_tell": 1}, "mean_difference": 18.2, "mean_absolute_difference_as_percent_of_the_mean_size": 9.5, "mean_absolute_difference_in_changes_between_members_as_percent_of_their_mean_size": 46.2}, "PBEsol against HSE06": {"on_each_member's_sign": {"agree": 4, "disagree": 0}, "on_each_pair's_order": {"agree": 4, "disagree": 1, "too_close_to_tell": 1}, "mean_difference": 81.1, "mean_absolute_difference_as_percent_of_the_mean_size": 40.1, "mean_absolute_difference_in_changes_between_members_as_percent_of_their_mean_size": 95.4}}}]}